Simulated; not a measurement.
{"reaction": "HfH3I + AlH3 → HfH4 + AlH2I", "what": "Exchange of ligands in the gas: I on Hf changes places with H on the Al of AlH3.", "about": "One reaction of two uncharged molecules in the gas. The first is a precursor for atomic layer or chemical vapour deposition, a fragment of one or the product of its earlier exchanges, and the other a co-reactant, etchant, by-product or radical that it may meet. Such reactions run where doses overlap, and are only analogues of those on a surface. The reaction was listed by rule, so the same pair may react faster in another way, and its molecules may never have been made. Each is taken as a monomer, though some, such as BH3 and many of Al's, dimerise. Formulas show which atoms are joined, and no multiple bonds.", "method": {"program": "PySCF 2.15.1, in Gaussian basis sets with density fitting. Elements beyond Kr have scalar-relativistic core potentials, and lighter ones no relativity.", "search": "The learned potential OrbMol-v2 searched each molecule's shapes, conformers and spins. It sought the path from random guesses with the bonds half made, and by drawing the free molecules together, and followed each saddle down on both sides. Isomers of one complex are taken to interconvert freely.", "structures": "The lowest few forms of each molecule and the lowest path's saddles were relaxed in ωB97X-D3(BJ), in def2-TZVP with def2-SVP on C and H. So were that path's intermediates, and the reactants' complex and the deepest one where the potential binds them by over 34 kJ/mol, in one whole spin. That functional also gave the harmonic vibrations (by finite differences), the dipoles, the Mayer bond orders and the Hirshfeld charges, whose free atoms are spherical, spin-restricted Hartree–Fock ones.", "energies": "Single points on those structures in def2-TZVPD, with no counterpoise correction. ωB97M-V is the main method, and each molecule has the spin that is lowest in it. Open shells are unrestricted, and so is a singlet saddle, pair's complex or molecule with a partly filled d shell, where ωB97X-D3(BJ) finds that lower. Those states were tested for stability only in that functional, from which the others start. The d⁰ molecules of Cr, Ru and Os were tested too, unless a doubt says otherwise, but are taken as open shells only where all four functionals prefer that by 8 kJ/mol or more, since exact exchange favours it. Other singlet molecules are restricted and untested. r²SCAN has no exact exchange, and usually puts barriers too low. Spin–orbit coupling is left out, but for the levels of free O, OH and halogen atoms, which are from separate first-order PBE0 runs in our DFT code.", "CCSD(T)": "On restricted Hartree–Fock orbitals with a frozen core, in def2-TZVPP, plus MP2's change on going to def2-QZVPP. It isn't extrapolated to a complete basis. Transition metals' outer s and p shells, and the d shells of Ga to Br and In to I, are correlated in these valence bases with no counterpoise correction, which overbinds their saddles and complexes (by up to 26 kJ/mol, or 39%, in a few tests in MP2).", "thermal_terms": "Ideal gases at 1 bar, of rigid rotors with unscaled harmonic vibrations, each in one conformer. The entropy of modes under about 100 cm⁻¹ is damped by Grimme's formula. All the methods share these terms.", "rates": "Transition-state theory from the free reactants over each saddle, with Eckart's tunnelling. That is in series with their meeting, as hard spheres 5 Å across, and with the products' parting, by detailed balance with such a meeting (or for a single product, with its falling apart at kT/h). They're forward rates, in the limit of high pressure, with any complex in a steady state. An error of 10 kJ/mol changes one eightfold at 300 °C. The shared entropies' error can be tenfold too, and isn't in the spread."}, "known_errors": ["Against measurements on small molecules, ωB97M-V missed three of our five marks. Its reaction enthalpies are off by 7 kJ/mol on average (8%) in 27 cases with no transition metal, which passed, and by 20 (24%) in 14 with one, which missed. Its 16 rates of abstraction are off threefold on average, which passed. Its 12 other rates are off twentyfold, and their changes between like cases by 106%, which missed. The worst are its only two of transition metals: Ti(NMe2)4 with NH3 is ten million times too slow, for no known reason, and Fe(CO)4 with H2, which changes spin, 20,000 times too fast. Its 20 activation energies are off by 7 kJ/mol (42%), which missed. In that order CCSD(T), which lacks that Ti case, is off by 6%, 16%, elevenfold, eightfold and 21%. Four more cases have no calculated rate. Nearly all the rates are of silanes and germanes, and none is of Mo, W, Ru, Rh or Ir, nor of an exchange between centres, a silylation, an addition to an oxo or a transfer of O.", "In 47 random cases with a rate, most of them small, a separate search from other random starts gave one over ten times higher in 1 (2%), by 300,000 times, and over ten times lower in 2.", "DFT refines only the potential's lowest saddle for a stage, unless that fails. "], "molecules": {"HfH3I": {"spin": "singlet", "reacting_bonds": ["Hf–I 2.66 Å, order 1.17"], "charges_e": ["Hf +0.66"], "dipole_D": 0.13, "symmetry_number": 3}, "AlH3": {"spin": "singlet", "reacting_bonds": ["Al–H 1.59 Å, order 0.95"], "charges_e": ["Al +0.49"], "dipole_D": 0.0, "symmetry_number": 6}, "HfH4": {"spin": "singlet", "reacting_bonds": ["Hf–H 1.85 Å, order 0.96"], "charges_e": ["Hf +0.76"], "dipole_D": 0.01, "symmetry_number": 12}, "AlH2I": {"spin": "singlet", "reacting_bonds": ["Al–I 2.45 Å, order 1.20"], "charges_e": ["Al +0.46"], "dipole_D": 1.02, "symmetry_number": 2}}, "reaction_enthalpy_at_298_K_kJ_mol": {"ωB97M-V": 49.9, "PW6B95-D3(BJ)": 53.6, "PBE0-D3(BJ)": 51.0, "r²SCAN-D4": 53.2, "CCSD(T)": 57.7, "range": "7.8 kJ/mol, 15% of their mean size", "signs": "agree"}, "of_which_zero_point_kJ_mol": 0.0, "reaction_entropy_at_298_K_J_mol_K": -1.8, "ωB97M-V_reaction_free_energy_at_1_bar_kJ_mol": {"100 °C": 50.5, "200 °C": 50.7, "300 °C": 50.9, "400 °C": 51.0}, "paths": [{"whole_spin": "singlet", "tries": 64, "path": "The lowest found. A lower one may exist.", "stages": [{"no_barrier": "On the potential the free reactants can fall together into the products' complex with no barrier. ωB97X-D3(BJ) single points at 22 places on that approach, from +1 to -119 kJ/mol over those molecules in their lowest spins, show none over 4 kJ/mol, though one between two of them wouldn't show, and that functional and basis tend to bind more than ωB97M-V does."}], "lowest_complexes_found": [{"what": "the reactants' complex", "enthalpy_over_the_free_reactants_at_298_K_kJ_mol": {"ωB97M-V": -176.2, "PW6B95-D3(BJ)": -189.6, "PBE0-D3(BJ)": -189.5, "r²SCAN-D4": -189.4, "range": "13.4 kJ/mol, 7% of their mean size", "signs": "agree"}, "entropy_at_298_K_J_mol_K": -141.9, "parting": ["Hf–I 2.67 Å, order 1.14", "Al–H 1.68 Å, order 0.58"], "forming": ["Hf–H 2.07 Å, order 0.38", "Al–I 4.78 Å, order 0.00"], "other_bonds_between_the_two": ["Hf–Al 2.63 Å, order 0.54", "Hf–H 2.07 Å, order 0.38", "H–Al 1.65 Å, order 0.65"], "charge_on_the_first_reactants_atoms_e": -0.12}]}], "rates": {"no_saddle": "The methods enter only by the reaction's free energy, so their agreement says nothing of the rate's error.", "°C": [100, 200, 300, 400], "log10_rate_constant_cm3_per_molecule_and_s": {"ωB97M-V": [-16.7, -15.2, -14.2, -13.5], "PW6B95-D3(BJ)": [-17.2, -15.6, -14.5, -13.7], "PBE0-D3(BJ)": [-16.9, -15.3, -14.3, -13.5], "r²SCAN-D4": [-17.2, -15.5, -14.5, -13.7], "CCSD(T)": [-17.8, -16.0, -14.9, -14.1], "range": [1.1, 0.8, 0.7, 0.6]}, "ωB97M-V_log10_chance_per_collision": [-7.3, -5.8, -4.9, -4.2], "ωB97M-V_limited_at_300_°C_by": "the products' parting, so this is only a ceiling, and the need to line up can make the real rate far lower"}, "doubts": ["Some of these results are doubtful; see the notes after them."], "notes_on_the_results": {"doubts": ["At 100 °C and 1 bar a complex's free energy in ωB97M-V is 123 kJ/mol under both the free reactants' and the products'. So once collisions have cooled it the pair can be held there, and the products may come far more slowly than this rate, which counts only free reactants."]}, "run_times": ["search over shapes, conformers and spins, with the learned potential OrbMol-v2, 4 runs (4 to 5 atoms): 10 to 16 s each on 4 vCPUs (AMD EPYC, Intel Xeon).", "ωB97X-D3(BJ) relaxations and vibrations, and single points in four functionals, in PySCF, 4 runs (4 to 5 atoms): 15 to 127 s each on 4 vCPUs (AMD EPYC, Intel Xeon).", "search for a reaction's path, with the learned potential OrbMol-v2 (9 atoms): 196 s on 16 vCPUs (AMD EPYC).", "ωB97X-D3(BJ) single points along a path, in PySCF (9 atoms): 150 s on 8 vCPUs (AMD EPYC).", "ωB97X-D3(BJ) relaxation of a complex, its vibrations, and single points in four functionals, in PySCF (9 atoms): 332 s on 8 vCPUs (Intel Xeon).", "CCSD(T) in a triple-zeta basis, and MP2 in that and a quadruple-zeta one, in PySCF, 4 runs (4 to 5 atoms): 7 to 174 s each on 4 vCPUs (AMD EPYC, Intel Xeon)."]}